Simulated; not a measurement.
{"property": "local vibrational modes of a defect", "host": "wurtzite GaN", "formula": "GaN", "defect": "S on a site of N paired with an interstitial N", "symbol": "S_N–N_i", "charge": "0", "space_group_of_the_host": "P6_3mc", "series": ["Local modes of an interstitial N paired with another defect, in wurtzite GaN", "Local modes of S_N–N_i in wurtzite GaN, by charge", "Local modes of S_N–N_i(0) across hosts"], "method": "Every value is calculated by DFT, and not measured, in the plane-wave PAW program VASP 6.6.1, and is in the meta-GGA r²SCAN unless it's under another method's name. The cell has 72 sites, on the lattice of r²SCAN in our DFT code, with one mean-value k-point, a cutoff of 500 eV and the PAW files Ga_d_GW, N_GW_new and S_GW. Each run began with a rough one in PBEsol. The form and spin that it starts from were the lowest at this charge in HSE06, in a search of many sites, shapes and spins in our DFT code, on an earlier build, and in further relaxations that bettered it, in which this charge is stable for some Fermi levels. That leaves out states whose carrier spreads into the host's bands. Such a search misses a lower form in about 4% of cases. r²SCAN relaxed that start, and moved each light atom (S#1 and N#2) by ±0.02 Å along three axes. The other force constants began as the perfect supercell's in r²SCAN, with guessed springs for new bonds. Those that a local mode needs were then calculated, by further moves along it, until at least 95% of it lay along calculated moves. That analysis is by our own code. To compare methods, the screened hybrid HSE06 and the GGAs PBEsol and RPBE were each set to relax the defect in that cell, and to move it there along the highest of those modes, up to three (only the highest of a degenerate set), allowing for a small change in their shape. All keep that one lattice. Each method's own would change its values. There is no dispersion term, spin–orbit coupling, temperature or zero-point expansion of the lattice.", "lab_check": "For modes of heavier atoms, r²SCAN passed a check against 45 measured lines in semiconductors, with none in an oxide. It found no mode for one. Its harmonic values of the rest were 2.0% off on average and 9% at worst, and its changes between defects in one host were 8% off, with the right sign in 269 of the 270 that were over 3%. HSE06 was about 2% off, and PBEsol and RPBE 3 to 4% too low. Over both H and heavier atoms, 45 isotope shifts were 4.6% off. Most of the measured lines were read in abstracts, reviews and tables, and no mode in a gap of the host's bands was among them.", "known_error": "In 95 defects in oxides, nitrides and other crystals with wide gaps, a cell of about twice this size changed local modes by 0.5% on average and 2.6% at most, but for one that relaxed otherwise. A 2×2×2 k-mesh changed those of about 120 defects by 0.2% on average and 3% at most. Harder PAW files at 950 eV changed 115 defects' modes by 0.5% on average and 7% at most. Moving every atom changed three defects' by at most 0.2%. A mode near a band's edge can count as local in one cell and not in another, and one can be missed if it's weakly localised, above all in a gap, or if it lies mostly on a displaced neighbour. Under 1,000 cm⁻¹ HSE06's values, which come from its forces, are now and then rough. ", "definitions": "A local mode here lies outside the perfect crystal's phonon bands (over 1% above their top, or in a gap and 2.5% clear of them), and has at least 30% of its kinetic energy on the light atoms and their neighbours. The defect's other atoms may have modes of their own, which are given apart, and only where they were calculated and lie over 2% above the bands. The point group is that of the atoms within about 3 Å of the defect, to 0.05 Å. Modes that it makes degenerate are given as one, at their mean, since the cell's shape and its k-points can split them, and can lower the point group too. Wavenumbers are harmonic unless they're called anharmonic, and are for each element's commonest isotope. Whether a mode shows in infrared absorption or Raman scattering isn't calculated. A light atom's force constants and own wavenumbers are with every other atom held, along its three principal axes, and aren't lines of a spectrum. Its quartiles are those of the wavenumbers among which its kinetic energy along that axis is shared once all atoms move. Inside the host's bands these are rough, since they rest mostly on the perfect crystal's force constants, and are no sharp lines. A small v is a vacancy.", "notes": ["The two parts aren't bonded to each other, but lie on opposite sides of one Ga."], "structure_in_r²SCAN": {"shape": "One S lies on a 4-fold site of N, with 4 Ga at 2.25 to 2.45 Å. One N lies 0.76 Å from a 4-fold site of N, with 1 N at 1.44 Å and 3 Ga at 1.87 to 2.02 Å. Those two atoms are 4.45 Å apart. Of the host's other atoms, these have drawn apart: N–Ga from 1.95 to 2.66 Å and N–Ga from 1.95 to 2.66 Å.", "point_group": "Cs", "atoms_Å": {"S#1": "0.000 0.000 0.000", "N#2": "0.426 -0.246 -4.420", "N#3": "-0.478 0.282 -5.409", "Ga#4": "1.860 0.944 -4.327", "Ga#5": "0.091 -2.081 -4.327", "Ga#6": "0.043 -0.021 -2.446", "Ga#7": "1.801 1.037 0.854", "Ga#8": "-1.819 1.057 0.799", "Ga#9": "-0.014 -2.081 0.859", "Ga#10": "-0.065 0.042 -7.165"}, "largest_force_left_eV/Å": 0.003}, "electrons_in_r²SCAN": {"net_spin_μB": 0, "least_gap_within_one_spin_at_the_k_point_eV": 1.91, "energies_of_other_net_spins_above_it_unrelaxed_eV": {"2 μB": 2.22}}, "top_of_the_host's_phonon_bands_in_r²SCAN": "742 cm⁻¹, from the force constants of a perfect cell of 156 sites. Those lack the long-range field of the longest longitudinal optical waves, which may lie higher, or in a gap. Without that field a gap among the optical bands can also close, and a mode in it then isn't listed.", "local_modes": [{"r²SCAN_wavenumber_cm⁻¹": 1090, "degeneracy": 1, "lies": "47% above the host's phonon bands", "motion": "It mainly stretches N#3–N#2.", "shares_of_its_kinetic_energy": {"N#3": 0.54, "N#2": 0.45}, "moves_for_a_longest_of_1": {"N#2": "0.58 -0.34 0.62", "N#3": "-0.59 0.34 -0.73"}, "changes_of_bonds_with_those_moves": {"N#2–N#3": 1.91, "N#2–Ga#4": -0.27, "N#2–Ga#5": -0.27, "N#2–Ga#6": -0.47}, "direction_of_N#2's_move": "47° from the c axis", "isotopes_in_r²SCAN": [{"change": "¹⁵N in place of ¹⁴N at N#2", "wavenumber_cm⁻¹": 1073, "shift_cm⁻¹": -16.3}, {"change": "¹⁵N in place of ¹⁴N at N#3", "wavenumber_cm⁻¹": 1070, "shift_cm⁻¹": -19.5}], "by_method_cm⁻¹": {"r²SCAN": 1090, "HSE06": 1145, "PBEsol": 1097, "RPBE": 1086, "r²SCAN on a shifted 2×2×2 k-mesh": 1091}, "methods'_range_as_%_of_their_mean": 5.3}, {"r²SCAN_wavenumber_cm⁻¹": 920, "degeneracy": 1, "lies": "24% above the host's phonon bands", "motion": "It's mostly a motion of other atoms, with under a tenth of its kinetic energy on S#1 and N#2.", "shares_of_its_kinetic_energy": {"N#3": 0.89, "Ga#10": 0.03}, "moves_for_a_longest_of_1": {"N#2": "0.08 -0.05 0.01", "N#3": "-0.60 0.35 0.72", "Ga#10": "0.02 -0.01 -0.08"}, "isotopes_in_r²SCAN": [{"change": "¹⁵N in place of ¹⁴N at N#3", "wavenumber_cm⁻¹": 893, "shift_cm⁻¹": -27.7}], "by_method_cm⁻¹": {"r²SCAN": 920, "HSE06": 921, "PBEsol": 894, "RPBE": 898, "r²SCAN on a shifted 2×2×2 k-mesh": 919}, "methods'_range_as_%_of_their_mean": 3.0}, {"r²SCAN_wavenumber_cm⁻¹": 825, "degeneracy": 1, "lies": "11% above the host's phonon bands", "shares_of_its_kinetic_energy": {"N#2": 0.81, "Ga#4": 0.04, "Ga#5": 0.04}, "moves_for_a_longest_of_1": {"N#2": "-0.50 -0.86 0.00", "Ga#4": "0.07 0.07 -0.01", "Ga#5": "0.03 0.09 0.01"}, "changes_of_bonds_with_those_moves": {"N#2–Ga#4": 1.03, "N#2–Ga#5": -1.03}, "direction_of_N#2's_move": "90° from the c axis", "isotopes_in_r²SCAN": [{"change": "¹⁵N in place of ¹⁴N at N#2", "wavenumber_cm⁻¹": 803, "shift_cm⁻¹": -22.2}], "by_method_cm⁻¹": {"r²SCAN": 825, "HSE06": 825, "PBEsol": 793, "RPBE": 803, "r²SCAN on a shifted 2×2×2 k-mesh": 826}, "methods'_range_as_%_of_their_mean": 4.0}, {"r²SCAN_wavenumber_cm⁻¹": 489, "degeneracy": 1, "lies": "in the gap between the host's phonon bands, from 342 to 538 cm⁻¹", "shares_of_its_kinetic_energy": {"N#2": 0.64, "N#3": 0.09, "Ga#4": 0.04, "Ga#5": 0.04}, "moves_for_a_longest_of_1": {"N#2": "0.79 -0.47 -0.39", "N#3": "0.27 -0.15 0.20", "Ga#4": "-0.11 -0.04 0.00", "Ga#5": "-0.01 0.11 0.00", "Ga#6": "-0.05 0.03 0.04", "Ga#10": "0.01 -0.01 -0.06"}, "changes_of_bonds_with_those_moves": {"N#2–Ga#4": -0.4, "N#2–Ga#5": -0.41, "N#2–Ga#6": 0.64}, "direction_of_N#2's_move": "67° from the c axis", "isotopes_in_r²SCAN": [{"change": "¹⁵N in place of ¹⁴N at N#2", "wavenumber_cm⁻¹": 479, "shift_cm⁻¹": -9.9}]}, {"r²SCAN_wavenumber_cm⁻¹": 477, "degeneracy": 1, "lies": "in the gap between the host's phonon bands, from 342 to 538 cm⁻¹", "motion": "It mainly stretches Ga#6–N#2.", "shares_of_its_kinetic_energy": {"N#2": 0.5, "N#3": 0.2, "Ga#10": 0.09, "Ga#6": 0.03}, "moves_for_a_longest_of_1": {"N#2": "-0.05 0.03 -1.00", "N#3": "-0.41 0.24 -0.42", "Ga#4": "0.04 0.03 0.04", "Ga#5": "-0.01 -0.05 0.04", "Ga#6": "-0.02 0.01 0.11", "Ga#10": "0.03 -0.02 0.18"}, "changes_of_bonds_with_those_moves": {"S#1–Ga#6": -0.12, "N#2–Ga#4": 0.12, "N#2–Ga#5": 0.12, "N#2–Ga#6": 1.07}, "direction_of_N#2's_move": "3° from the c axis", "isotopes_in_r²SCAN": [{"change": "¹⁵N in place of ¹⁴N at N#2", "wavenumber_cm⁻¹": 467, "shift_cm⁻¹": -9.3}, {"change": "¹⁵N in place of ¹⁴N at N#3", "wavenumber_cm⁻¹": 473, "shift_cm⁻¹": -3.8}]}, {"r²SCAN_wavenumber_cm⁻¹": 400, "degeneracy": 1, "lies": "in the gap between the host's phonon bands, from 342 to 538 cm⁻¹", "motion": "It mainly stretches Ga#7–S#1.", "shares_of_its_kinetic_energy": {"S#1": 0.76, "Ga#7": 0.14, "Ga#9": 0.03, "Ga#8": 0.03}, "moves_for_a_longest_of_1": {"S#1": "-0.87 -0.50 -0.02", "Ga#7": "0.23 0.13 0.11", "Ga#8": "0.13 -0.03 -0.05", "Ga#9": "0.04 0.13 -0.05"}, "changes_of_bonds_with_those_moves": {"S#1–Ga#7": 1.23, "S#1–Ga#8": -0.59, "S#1–Ga#9": -0.6}, "direction_of_S#1's_move": "89° from the c axis", "isotopes_in_r²SCAN": [{"change": "³⁴S in place of ³²S at S#1", "wavenumber_cm⁻¹": 391, "shift_cm⁻¹": -9.0}]}, {"r²SCAN_wavenumber_cm⁻¹": 399, "degeneracy": 1, "lies": "in the gap between the host's phonon bands, from 342 to 538 cm⁻¹", "shares_of_its_kinetic_energy": {"S#1": 0.76, "Ga#8": 0.1, "Ga#9": 0.1}, "moves_for_a_longest_of_1": {"S#1": "0.50 -0.87 0.01", "Ga#8": "-0.19 0.14 0.09", "Ga#9": "-0.02 0.23 -0.10"}, "changes_of_bonds_with_those_moves": {"S#1–Ga#8": 1.05, "S#1–Ga#9": -1.05}, "direction_of_S#1's_move": "90° from the c axis", "isotopes_in_r²SCAN": [{"change": "³⁴S in place of ³²S at S#1", "wavenumber_cm⁻¹": 390, "shift_cm⁻¹": -9.0}]}, {"r²SCAN_wavenumber_cm⁻¹": 359, "degeneracy": 1, "lies": "in the gap between the host's phonon bands, from 342 to 538 cm⁻¹", "shares_of_its_kinetic_energy": {"S#1": 0.2, "Ga#5": 0.07, "Ga#4": 0.06, "Ga#9": 0.06, "Ga#7": 0.06, "Ga#8": 0.05, "Ga#10": 0.02}, "moves_for_a_longest_of_1": {"S#1": "-0.02 -0.03 1.00", "N#2": "0.14 -0.10 -0.02", "N#3": "-0.06 -0.06 0.02", "Ga#4": "0.17 0.34 -0.06", "Ga#5": "-0.09 -0.38 -0.13", "Ga#6": "-0.07 0.12 0.12", "Ga#7": "-0.18 -0.28 -0.15", "Ga#8": "0.16 -0.25 -0.18", "Ga#9": "0.04 0.36 -0.12", "Ga#10": "0.07 -0.07 -0.19"}, "changes_of_bonds_with_those_moves": {"S#1–Ga#7": -0.67, "S#1–Ga#8": -0.67, "S#1–Ga#9": -0.79, "S#1–Ga#6": 0.88, "N#2–N#3": 0.12, "N#2–Ga#4": 0.3, "N#2–Ga#5": 0.31, "N#2–Ga#6": 0.2}, "direction_of_S#1's_move": "2° from the c axis", "isotopes_in_r²SCAN": [{"change": "³⁴S in place of ³²S at S#1", "wavenumber_cm⁻¹": 358, "shift_cm⁻¹": -1.3}]}, {"r²SCAN_wavenumber_cm⁻¹": 353, "degeneracy": 1, "lies": "in the gap between the host's phonon bands, from 342 to 538 cm⁻¹", "shares_of_its_kinetic_energy": {"S#1": 0.18, "Ga#4": 0.06, "Ga#5": 0.05, "Ga#6": 0.04, "Ga#7": 0.04, "Ga#8": 0.04, "Ga#10": 0.03, "Ga#9": 0.02}, "moves_for_a_longest_of_1": {"S#1": "-0.04 -0.05 1.00", "N#2": "-0.04 0.03 0.02", "N#3": "0.09 0.06 0.10", "Ga#4": "-0.18 -0.32 0.07", "Ga#5": "0.12 0.32 -0.02", "Ga#6": "0.15 0.03 -0.30", "Ga#7": "-0.15 0.11 -0.27", "Ga#8": "0.17 0.05 -0.26", "Ga#9": "-0.06 0.07 -0.21", "Ga#10": "-0.08 -0.04 0.28"}, "changes_of_bonds_with_those_moves": {"S#1–Ga#7": -0.49, "S#1–Ga#8": -0.58, "S#1–Ga#9": -0.58, "S#1–Ga#6": 1.3, "N#2–N#3": -0.12, "N#2–Ga#4": -0.32, "N#2–Ga#5": -0.32, "N#2–Ga#6": -0.34}, "isotopes_in_r²SCAN": [{"change": "³⁴S in place of ³²S at S#1", "wavenumber_cm⁻¹": 352, "shift_cm⁻¹": -1.9}]}], "light_atoms_in_r²SCAN": [{"atom": "S#1", "neighbours_Å": {"Ga#7": 2.247, "Ga#8": 2.25, "Ga#9": 2.252, "Ga#6": 2.447}, "principal_axes": [{"axis": "-0.83 -0.56 -0.01", "force_constant_eV/Å²": 16.4, "own_wavenumber_cm⁻¹": 373, "quartiles_cm⁻¹": [400, 400, 400]}, {"axis": "-0.56 0.83 0.00", "force_constant_eV/Å²": 16.3, "own_wavenumber_cm⁻¹": 372, "quartiles_cm⁻¹": [400, 400, 400]}, {"axis": "-0.01 -0.01 1.00", "force_constant_eV/Å²": 12.8, "own_wavenumber_cm⁻¹": 329, "quartiles_cm⁻¹": [280, 340, 350]}]}, {"atom": "N#2", "neighbours_Å": {"N#3": 1.44, "Ga#4": 1.866, "Ga#5": 1.868, "Ga#6": 2.023}, "principal_axes": [{"axis": "0.63 -0.36 0.69", "force_constant_eV/Å²": 33.8, "own_wavenumber_cm⁻¹": 810, "quartiles_cm⁻¹": [480, 610, 1090]}, {"axis": "-0.50 -0.87 0.01", "force_constant_eV/Å²": 30.9, "own_wavenumber_cm⁻¹": 774, "quartiles_cm⁻¹": [830, 830, 830]}, {"axis": "-0.59 0.35 0.73", "force_constant_eV/Å²": 12.7, "own_wavenumber_cm⁻¹": 497, "quartiles_cm⁻¹": [480, 490, 490]}]}], "bonds_by_method_Å": {"mean from S#1 to Ga#7, Ga#8 and Ga#9": {"r²SCAN": 2.25, "HSE06": 2.252, "PBEsol": 2.252, "RPBE": 2.252, "r²SCAN on a shifted 2×2×2 k-mesh": 2.25}, "N#2–N#3": {"r²SCAN": 1.44, "HSE06": 1.43, "PBEsol": 1.43, "RPBE": 1.438, "r²SCAN on a shifted 2×2×2 k-mesh": 1.44}}, "host_crystal": {"primitive_cell_Å": ["3.1839 0.0000 0.0000", "-1.5920 2.7574 0.0000", "0.0000 0.0000 5.1846"], "supercell_matrices": {"72 sites": [[-2, 1, 1], [2, -1, 1], [3, 3, 1]]}}, "run_times": ["r²SCAN relaxation, force constants and local modes, in VASP, in the small cell (73 atoms): 7,567 s on 16 vCPUs (AMD EPYC).", "HSE06 relaxation and displacements, in VASP, in the small cell (73 atoms): 2,823 s on 32 vCPUs (Intel Xeon).", "PBEsol relaxation and displacements, in VASP, in the small cell (73 atoms): 330 s on 16 vCPUs (Intel Xeon).", "RPBE relaxation and displacements, in VASP, in the small cell (73 atoms): 568 s on 16 vCPUs (AMD EPYC).", "r²SCAN relaxation and displacements, in VASP, in the small cell, on a 2×2×2 k-mesh (73 atoms): 2,590 s on 16 vCPUs (AMD EPYC).", "r²SCAN single point at another spin, in VASP, in the small cell (73 atoms): 252 s on 16 vCPUs (AMD EPYC)."]}